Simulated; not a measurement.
{"formula": "PdTeO3", "space_group": "C2/m", "property": "effective masses", "method": {"name": "r²SCAN+rVV10 without spin–orbit coupling or phonons, as the bare bands' conductivity masses, averaged over each edge's carriers at 300 K", "program": "The DFT code and BoltzTraP2 26.3.1"}, "notes": ["The layers lie in the ab plane.", "A carrier's mass is the harmonic mean over directions.", "The distance to the next band is the least at one k-point, among the states within 0.1 eV of the edge."], "caution": "Some of these results are doubtful; see the notes after them.", "values": {"electron_mass_mₑ": 1.1, "electron_masses_by_direction_mₑ": {"along b": 0.63, "at 19° from a": 1.0, "at 19° from the normal to the ab plane": 5.7}, "electron_mass_within_layers_mₑ": 0.81, "electron_density_of_states_mass_mₑ": 1.9, "effective_density_of_conduction_states_at_300_K_per_cm3": 6.3e+19, "conduction_bottom_at": "Γ", "distance_to_the_next_conduction_band_eV": 1.6, "hole_mass_mₑ": 1.5, "hole_masses_by_direction_mₑ": {"at 5° from a": 0.6, "along b": 3.4, "at 5° from the normal to the ab plane": 11}, "hole_mass_within_layers_mₑ": 1.0, "hole_density_of_states_mass_mₑ": 2.6, "effective_density_of_valence_states_at_300_K_per_cm3": 1e+20, "valence_top_at": "Γ", "distance_to_the_next_valence_band_eV": 0.69}, "structure": {"cell": {"a": 6.411, "b": 7.233, "c": 7.358, "beta": 117.19}, "sites": [["Pd", "4e", 0.25, 0.25, 0], ["Te", "4i", 0.1749, 0, 0.3614], ["O", "4i", 0.1202, 0, 0.8832], ["O", "8j", 0.1917, 0.3022, 0.7119]], "relaxed_in": "r²SCAN+rVV10", "starting_structure": "a guess, made by putting other elements into another crystal's structure, and relaxing or resizing it with learned potentials"}, "ground_state": {"method": "r²SCAN+rVV10", "program": "dft", "energy_above_hull_meV_per_atom": 98, "magnetic_order": "none"}, "notes_on_the_results": {"notes": ["The gap of these bands, 0.42 eV, is well under HSE06's with spin–orbit coupling, 1.76, so their edges may be other states than the real ones, or have other shapes.", "The remaining notes are on the crystal's structure and ground state.", "Another structure of this formula, one built by analogy with a form of PdSeO₃, in space group P2_1/m, lies 28 meV per atom below the crystal.", "In r²SCAN+rVV10, a gap as narrow as this crystal's is often half the real one, or less."], "on_the_method": {"known_error": "These bands' gap is far from HSE06's, which our tests don't cover, and a light band's mass can then be off by a factor of two or more."}}, "run_times": {"this_property": ["r²SCAN+rVV10 single point with band energies, 5 runs (10 atoms, 180 k-points): from 7 s (bands at 291 k-points) to 22 s (bands at 107 k-points) on 16 vCPUs, summing to 57 s.", "BoltzTraP2, band interpolation and Boltzmann transport (10 atoms, 3 bands, 626 irreducible k-points): 11 s on 4 vCPUs (AMD EPYC).", "Together these used 16 vCPU-minutes."]}}